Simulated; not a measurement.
{"property": "energy of slip along a plane", "host": "Si", "host_structure": "diamond-cubic", "slip": "slip by 1/2[1 -1 0] on (1 1 1), in the shuffle set", "condition": "10×10²⁰ free holes per cm³", "series": ["The slip by 1/2[1 -1 0] on (1 1 1), in the shuffle set in diamond-cubic Si, by free carriers"], "definition": "It's the generalised stacking-fault energy: the excess over the perfect crystal, for each unit of area, as the crystal above a plane slips on that below. Its highest value is the unstable fault energy, and isn't a dislocation's Peierls barrier. On the straight path the atoms and the cell relax only along the normal. Its second half mirrors its first. On the free path they also relax sideways, at right angles to the vector. No atom relaxes along the vector, and the plane keeps its smallest cell, so a lower route may exist. The carriers have a uniform background of opposite charge in place of dopants, in the neutral crystal's lattice. The smearing weakens their binding, and a deep level can draw only on the carriers of this short cell.", "method": "r²SCAN, with plane waves and PAW, in a leaning periodic cell of 14 atoms with no vacuum, and one slip plane in its 22 Å. The learned potential PET-MAD mapped 143 shifts, up to 1.4 Å to either side of the straight path, in the unstrained neutral crystal. Its lowest route gave the free path's starts. The plane waves faded out smoothly about a cutoff of 300 eV, with Gaussian smearing of 0.1 eV, and energies are taken to zero width. It was relaxed on 10×10×2 k-points, and its energy is on 21×21×5. The DFT code's search for lower electronic states ran on each final structure, and included magnetic ones. HSE06, PBEsol and LDA repeated the highest points as single points on r²SCAN's structures, at 300, 300 and 300 eV. The structures were scaled by 0.998 for PBEsol and 0.992 for LDA, which brings the pure host to that functional's own volume. HSE06 took the coarser mesh, and its energies add r²SCAN's change from that to the finer one. There is no spin–orbit coupling, and no vibration or temperature. Neighbours are listed out to 2.88 Å, or to 1.22 times the nearest one's distance if that is more.", "known_errors": "The energy of slip hasn't been checked against measurements. Cells half as long again moved six curves' tops by 0.3% on average. A search on a wider grid, with about four times the points, found no lower unbroken path for any of 20 curves drawn at random. The effect of strain or of carriers hasn't been checked against measurements.", "geometry_r2SCAN": {"vector_in_the_printed_cells_ang": [1.925, -3.334, 0.0], "its_length_ang": 3.85, "gap_between_the_atomic_planes_ang": 2.358}, "straight_path": {"highest_energy_mJ_per_m2": {"r2SCAN": 1758, "HSE06": 1802, "PBEsol": 1404, "LDA": 1438}, "agreement": "The methods agree on the sign. They span 398, or 25% of their mean size.", "its_share_of_the_vector": 0.5, "steepest_slope_r2SCAN_GPa": 16.22, "curve_r2SCAN": {"share_of_the_vector": [0.071, 0.143, 0.214, 0.286, 0.357, 0.429, 0.5], "energy_mJ_per_m2": [49.7, 201, 457, 817, 1253, 1623, 1758], "restoring_stress_GPa": [3.63, 7.39, 11.25, 14.84, 15.89, 9.81, 0.0], "expansion_along_the_normal_ang": [-0.01, -0.03, -0.07, -0.11, -0.14, -0.16, -0.17], "shortest_distance_across_the_plane_ang": ["Si–Si 2.36", "Si–Si 2.38", "Si–Si 2.41", "Si–Si 2.47", "Si–Si 2.56", "Si–Si 2.70", "Si–Si 2.87"]}, "at_the_highest_point_r2SCAN": {"on_the_coarser_mesh_mJ_per_m2": 1764, "nearest_inequivalent_atoms": [{"element": "Si", "height_ang": -5.03, "neighbours_ang": "3 Si at 2.350, 1 Si at 2.363", "bader_charge_e": 0.02}, {"element": "Si", "height_ang": -4.27, "neighbours_ang": "3 Si at 2.350, 1 Si at 2.375", "bader_charge_e": 0.01}, {"element": "Si", "height_ang": -1.89, "neighbours_ang": "4 Si at 2.372", "bader_charge_e": 0.09}, {"element": "Si", "height_ang": -1.07, "neighbours_ang": "3 Si at 2.371, 2 Si at 2.874", "bader_charge_e": -0.06}], "cell_ang": [[3.85, 0.0, 0.0], [1.925, 3.334, 0.0], [-0.962, -0.556, 21.831]], "atoms_ang": ["Si 0.000 0.000 1.276", "Si 1.925 1.111 2.050", "Si 1.925 1.111 4.413", "Si 3.850 2.223 5.177", "Si 3.850 2.223 7.551", "Si 0.000 0.000 8.376", "Si 2.887 1.667 10.509", "Si 4.812 2.778 11.334", "Si 4.812 2.778 13.709", "Si 0.962 0.556 14.472", "Si 0.962 0.556 16.835", "Si 2.887 1.667 17.609", "Si 2.887 1.667 19.970", "Si 4.812 2.778 20.746"]}}, "free_path": {"highest_energy_mJ_per_m2": {"r2SCAN": 1699, "HSE06": 1742, "PBEsol": 1344, "LDA": 1376}, "agreement": "The methods agree on the sign. They span 398, or 26% of their mean size.", "its_share_of_the_vector": 0.5, "curve_r2SCAN": {"share_of_the_vector": [0.071, 0.143, 0.214, 0.286, 0.357, 0.429, 0.5, 0.571, 0.643, 0.714, 0.786, 0.857, 0.929], "energy_mJ_per_m2": [49.7, 200, 455, 810, 1235, 1579, 1699, 1579, 1235, 810, 455, 200, 49.7], "restoring_stress_GPa": [3.63, 7.35, 11.16, 14.61, 15.08, 8.86, 0.0, -8.86, -15.08, -14.61, -11.16, -7.35, -3.63], "expansion_along_the_normal_ang": [-0.01, -0.03, -0.07, -0.11, -0.14, -0.17, -0.18, -0.17, -0.14, -0.11, -0.07, -0.03, -0.01], "move_to_the_side_ang": [0.0, -0.02, -0.05, -0.1, -0.21, -0.36, -0.43, -0.36, -0.21, -0.1, -0.05, -0.02, 0.0], "shortest_distance_across_the_plane_ang": ["Si–Si 2.36", "Si–Si 2.38", "Si–Si 2.41", "Si–Si 2.47", "Si–Si 2.55", "Si–Si 2.69", "Si–Si 2.87", "Si–Si 2.69", "Si–Si 2.55", "Si–Si 2.47", "Si–Si 2.41", "Si–Si 2.38", "Si–Si 2.36"]}, "at_the_highest_point_r2SCAN": {"on_the_coarser_mesh_mJ_per_m2": 1705, "nearest_inequivalent_atoms": [{"element": "Si", "height_ang": -5.03, "neighbours_ang": "3 Si at 2.351, 1 Si at 2.363", "bader_charge_e": 0.02}, {"element": "Si", "height_ang": -4.26, "neighbours_ang": "3 Si at 2.351, 1 Si at 2.373", "bader_charge_e": 0.01}, {"element": "Si", "height_ang": -1.89, "neighbours_ang": "1 Si at 2.342, 1 Si at 2.373, 2 Si at 2.388", "bader_charge_e": 0.09}, {"element": "Si", "height_ang": -1.06, "neighbours_ang": "1 Si at 2.342, 2 Si at 2.388, 2 Si at 2.866", "bader_charge_e": -0.06}], "cell_ang": [[3.85, 0.0, 0.0], [1.925, 3.334, 0.0], [-1.337, -0.772, 21.824]], "atoms_ang": ["Si 0.074 0.043 1.277", "Si 1.999 1.154 2.051", "Si 2.012 1.162 4.414", "Si 3.936 2.272 5.181", "Si 3.824 2.208 7.551", "Si -0.055 -0.032 8.380", "Si 2.725 1.573 10.500", "Si 4.621 2.668 11.329", "Si 4.509 2.603 13.699", "Si 0.658 0.380 14.466", "Si 0.671 0.388 16.828", "Si 2.596 1.499 17.603", "Si 2.592 1.496 19.963", "Si 4.517 2.608 20.741"]}}, "perfect_crystal_r2SCAN": {"space_group": "Fd-3m (227)", "unstrained_cell_to_which_the_indices_refer": {"a_ang": 5.444, "b_ang": 5.444, "c_ang": 5.444, "alpha": 90.0, "beta": 90.0, "gamma": 90.0}, "bulk_modulus_at_fixed_shape_and_sites_GPa": 97, "unstrained_gap_eV": 0.77, "atoms": [{"element": "Si", "neighbours_ang": "4 Si at 2.358", "bader_charge_e": 0.02}]}, "run_times": ["r²SCAN relaxation of the perfect crystal, in the DFT code (2 atoms): 6 s on 8 vCPUs (AMD EPYC).", "a search of paths of slip on the learned potential PET-MAD (8 atoms): 26 s on 16 vCPUs (AMD EPYC).", "r²SCAN single points of the perfect crystal, in the DFT code (14 atoms): 56 s on 8 vCPUs (AMD EPYC 9755).", "r²SCAN relaxations and single points along a slip, in the DFT code, 3 runs (14 atoms): 94 to 2,385 s each on 16 vCPUs (AMD EPYC 9755).", "HSE06 single points on r²SCAN's structures, in the DFT code (14 atoms): 233 s on 16 vCPUs (AMD EPYC 9755).", "PBEsol search for the perfect crystal's volume, in the DFT code (2 atoms): 4 s on 8 vCPUs (AMD EPYC).", "PBEsol single points on r²SCAN's structures, in the DFT code (14 atoms): 91 s on 16 vCPUs (AMD EPYC 9755).", "LDA search for the perfect crystal's volume, in the DFT code (2 atoms): 4 s on 8 vCPUs (AMD EPYC).", "LDA single points on r²SCAN's structures, in the DFT code (14 atoms): 75 s on 16 vCPUs (AMD EPYC 9755)."]}